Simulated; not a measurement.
{"material": "Im-3m Li(111) on Pnma MgB₄(100)", "family": "metals on semiconductors and insulators", "design": {"substrate": "MgB4", "film": "Li", "fit": 1}, "method": "One abrupt interface between two stoichiometric slabs in vacuum, at 0 K, with the film strained to the substrate. Indices are on the axes of each space group's standard setting. Each crystal was relaxed beforehand in r²SCAN+rVV10 in VASP. The learned potential PET-MAD ranked its faces and endings, and with D3 chose the arrangement, and but for magnetic metals and some other magnets set the film's thinning and inner displacements and each slab's far face, which DFT holds as they are. r²SCAN+rVV10 in our DFT code (PAW, 480 eV, dipole correction) relaxed up to 6 Å on each side of the interface, and the same atoms of each slab alone, for up to three pairs of endings. The values are those of the pair with the highest work of separation less the cost of its two cuts, which is the potential's less what the bare slabs gain in DFT. Band edges are those of the unstrained bulk crystals in HSE06, plus any spin–orbit shift, lined up by the atoms' potentials in each slab's middle, and followed to the interface along any field there. A bare slab's levels follow its field only until a band edge reaches the Fermi level, but the dipole follows it all the way, as the joined cell's levels do.", "check_against_measurements": {"summary": "The barriers were compared with published measurements on 249 pairs, whatever face was measured and with a pair's two barriers related by its measured gap, and were 0.45 eV off for electrons and 0.53 for holes (root mean square), with the largest misses on wide gaps. Their differences between two substrates under one metal beat predicting none, though for electrons only narrowly without the gaps of over 5 eV, but those between two metals on one substrate didn't: they were 0.44 eV off against 0.38, though 70% of those measured at 0.2 eV or more had the right sign. The works were compared with those of 62 pairs, mostly from liquid drops on ceramics or glass and then raised by 28% (the median by which the solid metals' calculated surface energies exceed their liquids' measured surface tensions), and were 0.76 J/m² too high on average, most of all on nitrides, SiC and diamond, and their differences were worse than predicting none (1.04 against 0.54 J/m²). The dipole is unchecked. Where two metals' barriers were calculated to differ by 0.65 eV or more, the measured difference was typically a third of that, so a ranking of metals is the calculation's, and may not hold in real contacts. The 25 electron barriers that were calculated at 0.6 eV or less, with 1.5 eV or more for holes, were 0.5 eV too low on average. About a fifth of the library was added after this comparison: most of its magnets, ordered alloys and semimetals, every crystal of over 24 atoms, and those with Pr, Nd or a noble gas. Eleven electron barriers with those metals, seven of them Cr's, were then 0.77 eV off, or 0.43 without Cr on BN, which was 2.2 eV too low. Three more were stopped unfinished.", "properties": {"electron barrier": {"bar": "missed, with an error in a change of substrate of 0.63 eV, against a bar of 0.40 and 1.31 for predicting no change", "least_change_taken_as_resolved": "0.65 eV"}, "hole barrier": {"bar": "missed, with an error in a change of substrate of 0.80 eV, against a bar of 0.40 and 1.71 for predicting no change", "least_change_taken_as_resolved": "0.8 eV"}}, "failed": {"a barrier's change between two metals on one substrate": "an error of 0.44 eV, against a bar of 0.40 and 0.38 for predicting no change", "work of separation": "an error in a change of 1.04 J/m², against a bar of 0.45 and 0.54 for predicting no change"}}, "known_limit": "Against measurements of liquid metals on crystals with a gap, this method's works of separation did worse than predicting no change. They are those of ideal, clean faces, and can be many times the measured ones, above all on diamond, SiC and nitrides.", "warnings": ["Nothing tests how far the two crystals would react in time, or whether this interface could be grown. Other faces, endings or oxygen contents can give very different values."], "caution": "Some of these results are doubtful; see the notes after them.", "substrate": {"formula": "MgB4", "space_group": "Pnma", "lattice_lengths_A": [5.467, 4.377, 7.393], "face": "(100)", "cells_in_the_ending": 1, "outer_planes_before_relaxing": "MgB, B₂ at 0.5 Å, B at 1.0 Å, B at 1.3 Å", "on_the_relaxed_bare_face": "each element's outermost atom lies at a depth of 0.0 Å for B and 0.1 Å for Mg", "hse06_gap_eV": 0.66, "r2scan_rvv10_gap_without_spin_orbit_coupling_eV": 0.44, "spin_orbit_coupling_included": false, "bare_ionisation_energy_eV": null, "bare_electron_affinity_eV": null}, "film": {"formula": "Li", "space_group": "Im-3m", "lattice_lengths_A": [3.474, 3.474, 3.474], "face": "(111)", "cells_in_the_ending": 1, "outer_planes_before_relaxing": "Li, Li at 1.0 Å, Li at 2.0 Å", "note": "The lattice lengths are the unstrained crystal's, and the bare levels the strained film's.", "bare_work_function_eV": 2.9}, "fit": "3 cells of Li(111) on 2 of MgB₄(100), with [11-2] along [011], in 64.7 Å² and 196 atoms; the film is strained by +2.9% and +0.3% in the plane and −0.5% along its normal", "values": {"electron_barrier_eV": 1.02, "hole_barrier_eV": -0.36, "work_of_separation_J_per_m2": 1.82, "shortest_distance_across_A": 2.15, "interface_dipole_eV": -0.48}, "standard_errors": {"electron_barrier_eV": 0.36, "hole_barrier_eV": 0.36, "interface_dipole_eV": 0.36}, "definitions": {"electron_barrier_eV": "The substrate's conduction edge less the Fermi level.", "hole_barrier_eV": "The Fermi level less the substrate's valence edge.", "work_of_separation_J_per_m2": "The energy to part the interface into two relaxed slabs, with the film still strained.", "shortest_distance_across_A": "The shortest distance between an atom of the substrate and one of the film.", "interface_dipole_eV": "How far joining raises the film's levels against the substrate's, from where a common vacuum level puts them.", "standard_errors": "Rough allowances for tied endings, a field in a slab, charge in r²SCAN's bands or a semimetal's gap on the k-mesh. They aren't statistical, and leave out the method's own error."}, "search": ["the learned potential PET-MAD, with D3's dispersion, relaxed 32 placings, and has a work of separation of 1.93 J/m² for this one", "MgB₄ ends, before relaxing and in one cell of its face, in MgB, B₂ at 0.5 Å, B at 1.0 Å, B at 1.3 Å"], "other_endings": [], "bonding": "shortest distance across 2.15 Å (Li–B, the film's atom first); contacts within 1.17 times their covalent radii and 0.7 Å of both atoms' shortest: Li–B 27.8 per nm² at 2.15–2.48 Å, Li–Mg 13.9 per nm² at 2.51–3.13 Å", "structure": {"cell_A": [[4.377, 7.393, 0.0], [-4.377, 7.393, 0.0], [0.0, 0.0, 44.8]], "symbols": "Mg B B B B B B B B Mg Mg B B B B B B B B Mg Mg B B B B B B B B Mg Mg B B B B B B B B Mg Mg B B B B B B B B Mg Mg B B B B B B B B Mg Mg B B B B B B B B Mg Mg B B B B B B B B Mg Mg B B B B B B B B Mg Mg B B B B B B B B Mg Mg B B B B B B B B Mg Mg B B B B B B B B Mg Mg B B B B B B B B Mg Mg B B B B B B B B Mg Mg B B B B B B B B Mg Mg B B B B B B B B Mg Li Li Li Li Li Li Li Li Li Li Li Li Li Li Li Li Li Li Li Li Li Li Li Li Li Li Li Li Li Li Li Li Li Li Li Li", "substrate_atoms": 160, "positions_from_the_learned_potential_A": [[1.1, 6.39, 6.51], [1.09, 2.84, 6.52], [0.28, 4.25, 6.55], [1.9, 4.25, 6.55], [-3.28, 8.63, 7.01], [-1.1, 12.44, 6.98], [-0.26, 7.94, 7.77], [-1.93, 7.94, 7.76], [3.28, 6.38, 8.05], [-1.1, 10.11, 7.73], [1.1, 4.65, 8.82], [-3.28, 8.48, 8.83], [0.25, 6.91, 9.14], [1.93, 6.91, 9.14], [1.09, 2.53, 9.7], [3.28, 6.22, 9.91], [-0.26, 10.62, 10.42], [-1.93, 10.62, 10.42], [-1.09, 12.18, 10.88], [-1.09, 8.42, 10.92], [1.09, 6.37, 11.41], [1.09, 2.6, 11.45], [0.25, 4.16, 11.9], [1.93, 4.16, 11.9], [-3.28, 8.52, 12.37], [-1.09, 12.22, 12.7], [-0.25, 7.86, 13.17], [-1.93, 7.86, 13.17], [3.28, 6.3, 13.62], [-1.09, 10.06, 13.66], [1.09, 4.72, 14.14], [-3.28, 8.49, 14.19], [0.25, 6.93, 14.63], [1.93, 6.93, 14.63], [1.09, 2.57, 15.11], [3.28, 6.27, 15.43], [-0.25, 10.63, 15.9], [-1.93, 10.63, 15.9], [-1.09, 12.18, 16.35], [-1.09, 8.42, 16.39], [1.09, 6.37, 16.88], [1.09, 2.6, 16.92], [0.25, 4.16, 17.37], [1.93, 4.16, 17.37], [-3.28, 8.52, 17.84], [-1.09, 12.22, 18.16], [-0.25, 7.86, 18.64], [-1.93, 7.86, 18.64], [3.28, 6.3, 19.08], [-1.09, 10.06, 19.13], [1.09, 4.72, 19.61], [-3.28, 8.49, 19.65], [0.25, 6.93, 20.1], [1.93, 6.93, 20.1], [1.09, 2.57, 20.58], [3.28, 6.27, 20.9], [-0.25, 10.63, 21.37], [-1.93, 10.63, 21.37], [-1.09, 12.18, 21.82], [-1.09, 8.42, 21.86], [1.1, 6.4, 22.38], [1.09, 2.62, 22.43], [0.26, 4.19, 22.82], [1.93, 4.18, 22.82], [-3.28, 8.56, 23.38], [-1.1, 12.25, 23.6], [-0.26, 7.86, 24.18], [-1.93, 7.87, 24.18], [3.27, 6.29, 24.54], [-1.08, 10.11, 24.42], [1.1, 4.63, 25.09], [-3.28, 8.44, 25.23], [0.26, 6.83, 25.58], [1.92, 6.82, 25.57], [1.1, 2.5, 26.27], [3.3, 6.24, 26.4], [-0.28, 10.63, 26.7], [-1.89, 10.67, 26.76], [-1.02, 12.06, 27.07], [-1.26, 8.52, 26.74], [-3.28, 6.39, 6.51], [1.09, 10.24, 6.52], [0.28, 11.64, 6.55], [-2.47, 4.25, 6.55], [1.09, 8.63, 7.01], [-1.1, 5.04, 6.98], [-0.26, 0.55, 7.77], [2.45, 7.94, 7.76], [-1.1, 6.38, 8.05], [-1.1, 2.72, 7.73], [1.1, 12.04, 8.82], [1.09, 8.48, 8.83], [0.25, 14.3, 9.14], [-2.44, 6.91, 9.14], [1.09, 9.92, 9.7], [-1.1, 6.22, 9.91], [-0.26, 3.22, 10.42], [2.45, 10.62, 10.42], [-1.09, 4.79, 10.88], [3.28, 8.42, 10.92], [-3.28, 6.37, 11.41], [1.09, 10.0, 11.45], [0.25, 11.55, 11.9], [-2.44, 4.16, 11.9], [1.09, 8.52, 12.37], [-1.09, 4.82, 12.7], [-0.25, 0.46, 13.17], [2.44, 7.86, 13.17], [-1.09, 6.3, 13.62], [-1.09, 2.67, 13.66], [1.09, 12.12, 14.14], [1.09, 8.49, 14.19], [0.25, 14.32, 14.63], [-2.44, 6.93, 14.63], [1.09, 9.96, 15.11], [-1.09, 6.27, 15.43], [-0.25, 3.23, 15.9], [2.44, 10.63, 15.9], [-1.09, 4.79, 16.35], [3.28, 8.42, 16.39], [-3.28, 6.37, 16.88], [1.09, 10.0, 16.92], [0.25, 11.55, 17.37], [-2.44, 4.16, 17.37], [1.09, 8.52, 17.84], [-1.09, 4.82, 18.16], [-0.25, 0.46, 18.64], [2.44, 7.86, 18.64], [-1.09, 6.3, 19.08], [-1.09, 2.67, 19.13], [1.09, 12.12, 19.61], [1.09, 8.49, 19.65], [0.25, 14.32, 20.1], [-2.44, 6.93, 20.1], [1.09, 9.96, 20.58], [-1.09, 6.27, 20.9], [-0.25, 3.23, 21.37], [2.44, 10.63, 21.37], [-1.09, 4.79, 21.82], [3.28, 8.42, 21.86], [-3.28, 6.4, 22.38], [1.09, 10.01, 22.44], [0.26, 11.58, 22.83], [-2.45, 4.19, 22.83], [1.09, 8.55, 23.4], [-1.09, 4.87, 23.6], [-0.26, 0.48, 24.17], [2.44, 7.86, 24.18], [-1.09, 6.29, 24.55], [-1.1, 2.71, 24.33], [1.08, 12.0, 25.16], [1.09, 8.39, 25.26], [0.27, 14.23, 25.52], [-2.46, 6.84, 25.54], [1.09, 9.82, 26.25], [-1.11, 6.25, 26.45], [-0.3, 3.29, 26.7], [-1.9, 3.25, 26.58], [-1.18, 4.65, 27.05], [3.4, 8.53, 26.64], [2.99, 8.63, 38.29], [-2.87, 8.64, 36.99], [0.02, 3.7, 36.34], [2.93, 8.63, 35.3], [-2.92, 8.63, 34.18], [-0.02, 3.7, 33.31], [2.9, 8.56, 32.46], [-3.05, 8.84, 31.34], [-0.26, 3.99, 30.32], [2.74, 8.83, 29.76], [1.01, 1.9, 28.57], [1.05, 4.77, 27.73], [-1.38, 11.1, 38.29], [1.51, 11.1, 36.99], [0.02, 13.56, 36.34], [-1.44, 11.1, 35.3], [1.46, 11.1, 34.18], [-0.02, 13.56, 33.31], [-1.53, 11.19, 32.17], [1.32, 10.95, 31.4], [0.63, 13.59, 30.55], [-1.19, 10.96, 29.16], [1.3, 10.97, 28.34], [-3.35, 6.02, 27.44], [-1.38, 6.17, 38.29], [1.51, 6.17, 36.99], [0.02, 8.63, 36.34], [-1.44, 6.17, 35.3], [1.46, 6.17, 34.18], [-0.02, 8.63, 33.31], [-1.37, 6.19, 32.29], [1.52, 6.22, 31.05], [-0.23, 8.5, 30.31], [-1.18, 6.23, 28.91], [3.11, 6.32, 28.72], [1.04, 7.6, 27.56]], "relaxed_positions_A": [[1.1, 6.39, 6.51], [1.09, 2.84, 6.52], [0.28, 4.25, 6.55], [1.9, 4.25, 6.55], [-3.28, 8.63, 7.01], [-1.1, 12.44, 6.98], [-0.26, 7.94, 7.77], [-1.93, 7.94, 7.76], [3.28, 6.38, 8.05], [-1.1, 10.11, 7.73], [1.1, 4.65, 8.82], [-3.28, 8.48, 8.83], [0.25, 6.91, 9.14], [1.93, 6.91, 9.14], [1.09, 2.53, 9.7], [3.28, 6.22, 9.91], [-0.26, 10.62, 10.42], [-1.93, 10.62, 10.42], [-1.09, 12.18, 10.88], [-1.09, 8.42, 10.92], [1.09, 6.37, 11.41], [1.09, 2.6, 11.45], [0.25, 4.16, 11.9], [1.93, 4.16, 11.9], [-3.28, 8.52, 12.37], [-1.09, 12.22, 12.7], [-0.25, 7.86, 13.17], [-1.93, 7.86, 13.17], [3.28, 6.3, 13.62], [-1.09, 10.06, 13.66], [1.09, 4.72, 14.14], [-3.28, 8.49, 14.19], [0.25, 6.93, 14.63], [1.93, 6.93, 14.63], [1.09, 2.57, 15.11], [3.28, 6.27, 15.43], [-0.25, 10.63, 15.9], [-1.93, 10.63, 15.9], [-1.09, 12.18, 16.35], [-1.09, 8.42, 16.39], [1.09, 6.37, 16.88], [1.09, 2.6, 16.92], [0.25, 4.16, 17.37], [1.93, 4.16, 17.37], [-3.28, 8.52, 17.84], [-1.09, 12.22, 18.16], [-0.25, 7.86, 18.64], [-1.93, 7.86, 18.64], [3.28, 6.3, 19.08], [-1.09, 10.06, 19.13], [1.09, 4.72, 19.61], [-3.28, 8.49, 19.65], [0.25, 6.93, 20.1], [1.93, 6.93, 20.1], [1.09, 2.57, 20.58], [3.28, 6.27, 20.9], [-0.25, 10.63, 21.37], [-1.93, 10.63, 21.37], [-1.09, 12.18, 21.82], [-1.09, 8.42, 21.86], [1.09, 6.37, 22.35], [1.09, 2.61, 22.39], [0.25, 4.17, 22.82], [1.94, 4.16, 22.82], [-3.28, 8.53, 23.33], [-1.1, 12.2, 23.63], [-0.24, 7.84, 24.13], [-1.93, 7.86, 24.13], [3.28, 6.28, 24.55], [-1.06, 10.01, 24.68], [1.13, 4.67, 25.0], [-3.28, 8.47, 25.16], [0.26, 6.89, 25.58], [1.93, 6.88, 25.58], [1.08, 2.57, 26.13], [3.31, 6.26, 26.39], [-0.28, 10.58, 26.82], [-1.95, 10.71, 26.79], [-1.04, 12.06, 27.06], [-1.97, 8.49, 27.49], [-3.28, 6.39, 6.51], [1.09, 10.24, 6.52], [0.28, 11.64, 6.55], [-2.47, 4.25, 6.55], [1.09, 8.63, 7.01], [-1.1, 5.04, 6.98], [-0.26, 0.55, 7.77], [2.45, 7.94, 7.76], [-1.1, 6.38, 8.05], [-1.1, 2.72, 7.73], [1.1, 12.04, 8.82], [1.09, 8.48, 8.83], [0.25, 14.3, 9.14], [-2.44, 6.91, 9.14], [1.09, 9.92, 9.7], [-1.1, 6.22, 9.91], [-0.26, 3.22, 10.42], [2.45, 10.62, 10.42], [-1.09, 4.79, 10.88], [3.28, 8.42, 10.92], [-3.28, 6.37, 11.41], [1.09, 10.0, 11.45], [0.25, 11.55, 11.9], [-2.44, 4.16, 11.9], [1.09, 8.52, 12.37], [-1.09, 4.82, 12.7], [-0.25, 0.46, 13.17], [2.44, 7.86, 13.17], [-1.09, 6.3, 13.62], [-1.09, 2.67, 13.66], [1.09, 12.12, 14.14], [1.09, 8.49, 14.19], [0.25, 14.32, 14.63], [-2.44, 6.93, 14.63], [1.09, 9.96, 15.11], [-1.09, 6.27, 15.43], [-0.25, 3.23, 15.9], [2.44, 10.63, 15.9], [-1.09, 4.79, 16.35], [3.28, 8.42, 16.39], [-3.28, 6.37, 16.88], [1.09, 10.0, 16.92], [0.25, 11.55, 17.37], [-2.44, 4.16, 17.37], [1.09, 8.52, 17.84], [-1.09, 4.82, 18.16], [-0.25, 0.46, 18.64], [2.44, 7.86, 18.64], [-1.09, 6.3, 19.08], [-1.09, 2.67, 19.13], [1.09, 12.12, 19.61], [1.09, 8.49, 19.65], [0.25, 14.32, 20.1], [-2.44, 6.93, 20.1], [1.09, 9.96, 20.58], [-1.09, 6.27, 20.9], [-0.25, 3.23, 21.37], [2.44, 10.63, 21.37], [-1.09, 4.79, 21.82], [3.28, 8.42, 21.86], [-3.28, 6.37, 22.37], [1.1, 10.0, 22.4], [0.25, 11.55, 22.83], [-2.44, 4.17, 22.83], [1.1, 8.52, 23.34], [-1.1, 4.85, 23.62], [-0.25, 0.46, 24.13], [2.44, 7.83, 24.13], [-1.09, 6.31, 24.57], [-1.18, 2.68, 24.41], [1.03, 12.06, 25.14], [1.1, 8.44, 25.17], [0.27, 14.29, 25.55], [-2.44, 6.92, 25.57], [1.09, 9.9, 26.13], [-1.1, 6.37, 26.48], [-0.29, 3.42, 26.5], [-1.93, 3.34, 26.53], [-1.15, 4.71, 27.03], [3.49, 8.57, 26.92], [3.11, 8.58, 38.47], [-2.76, 8.58, 37.18], [0.13, 3.64, 36.53], [3.04, 8.57, 35.49], [-2.81, 8.57, 34.37], [0.09, 3.65, 33.5], [3.09, 8.55, 32.65], [-2.97, 8.76, 30.79], [-0.27, 4.05, 30.79], [2.86, 8.75, 29.98], [0.57, 3.13, 28.45], [1.03, 5.4, 27.4], [-1.27, 11.04, 38.47], [1.62, 11.04, 37.18], [0.13, 13.5, 36.53], [-1.33, 11.04, 35.49], [1.57, 11.04, 34.37], [0.09, 13.5, 33.5], [-1.51, 11.0, 32.23], [1.37, 10.91, 31.48], [0.59, 13.49, 30.57], [-1.17, 10.93, 29.15], [1.46, 10.85, 28.44], [-3.34, 5.83, 27.47], [-1.27, 6.11, 38.47], [1.62, 6.11, 37.18], [0.13, 8.57, 36.53], [-1.33, 6.11, 35.49], [1.57, 6.11, 34.37], [0.09, 8.57, 33.5], [-1.4, 6.27, 32.43], [1.67, 6.14, 31.21], [-0.04, 8.41, 30.43], [-1.07, 6.09, 29.0], [2.99, 6.34, 28.67], [0.72, 8.14, 27.46]], "largest_force_eV_per_A": 0.052}, "notes_on_the_results": {"warnings": ["Alone, the slab of MgB₄ has states deep in its gap, as a face that isn't fully reconstructed does. Its bare levels, the dipole and the work may therefore be far from a real surface's, and so may the line-up where the crystals hardly bond.", "A negative barrier's size isn't reliable, since the edges were corrected after the charge had settled, and the k-mesh misses the band's extremum. It means that there is little or no barrier, and that the other is about the gap.", "The joined cell has rearranged, moving an atom of Li in Li by 2.2 Å, and another search could end elsewhere.", "Alone, the slab of MgB₄ has rearranged, moving an atom of Mg by 1.4 Å. Its bare levels are that slab's, and the work is measured against it."], "why_null": "Values of bare_ionisation_energy_eV and bare_electron_affinity_eV that aren't known to be sound are left out."}, "run_times": ["structure search with the learned potential PET-MAD and D3 (196 atoms): 355 s on 16 vCPUs (AMD EPYC).", "r²SCAN+rVV10 potentials and edges of a bulk crystal in our DFT code (20 atoms): 4 s on 16 vCPUs (AMD EPYC).", "HSE06 band edges of a bulk crystal in our DFT code (20 atoms): 6 s on 16 vCPUs (AMD EPYC).", "r²SCAN+rVV10 relaxation of a slab in our DFT code, 2 runs (160 to 196 atoms): 171 to 278 s each on 16 vCPUs (AMD EPYC, Intel Xeon).", "r²SCAN+rVV10 single point of a slab in our DFT code, 2 runs (160 to 196 atoms): 129 to 172 s each on 16 vCPUs (AMD EPYC).", "r²SCAN+rVV10 relaxation of a slab in our DFT code (36 atoms): 38 s on 16 vCPUs (AMD EPYC).", "r²SCAN+rVV10 single point of a slab in our DFT code (36 atoms): 32 s on 16 vCPUs (AMD EPYC).", "HSE06 band edges of MgB₄, at listed points and over the zone, in our DFT code (20 atoms): 13 s on 16 vCPUs (AMD EPYC)."]}